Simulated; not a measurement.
{"formula": "Hf2Ru5B2Sb", "space_group": "P4/mbm", "property": "Bader charges", "method": {"name": "r²SCAN, with Bader's analysis of the density", "program": "our DFT code", "known_error": "In our tests on over 100 crystals, our DFT code's and VASP's mean charges of an element differed by 0.01 e in the median, and by about 0.3 e at most, in perchlorates, where our DFT code's match a calculation with all the electrons."}, "notes": ["Sites are numbered by element in the order of the structure's list, and are given only where an element's atoms differ by 0.05 e or more.", "A Bader charge is not an oxidation state: in a salt it's usually smaller, and in an alloy it also counts how the atoms share the space.", "Our own script averages the atoms' charges, and gives any maximum of the density on a bond between two like atoms of a non-metal or metalloid to those atoms.", "Electrons between the atoms, as in an electride, count as an atom's unless the density has a maximum there.", "The values leave out spin–orbit coupling."], "values": {"mean_charges_e": {"Hf": 1.76, "Ru": -0.63, "B": -0.34, "Sb": 0.3}, "charges_of_unlike_sites_e": {"Ru1": -0.55, "Ru2": -0.65}, "mean_basin_volumes_Å3": {"Hf": 12.4, "Ru": 16.1, "B": 7.8, "Sb": 16.3}}, "structure": {"cell": {"a": 9.437, "c": 3.088}, "sites": [["Hf", "4g", 0.1751, 0.6751, 0], ["Ru", "2c", 0, 0.5, 0.5], ["Ru", "8j", 0.0707, 0.2196, 0.5], ["B", "4g", 0.379, 0.879, 0], ["Sb", "2a", 0, 0, 0]], "relaxed_in": "r²SCAN", "starting_structure": "a guess, made by putting other elements into another crystal's structure, and relaxing or resizing it with learned potentials"}, "ground_state": {"method": "r²SCAN", "program": "our DFT code", "energy_above_hull_meV_per_atom": 0, "magnetic_order": "none"}, "run_times": {"this_property": ["Our DFT code, r²SCAN single point with Bader charges (20 atoms, 324 k-points): 39 s on 16 vCPUs (Intel Xeon)."]}}